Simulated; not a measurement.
{"formula": "YAsOSe2", "space_group": "P4/nmm", "property": "orbital make-up of the electronic states", "method": {"name": "r²SCAN+rVV10, with Löwdin's projections of the states", "program": "our DFT code", "known_error": "In our tests on 61 crystals, our DFT code and VASP agreed within 0.05 eV on a centre and 1 point on a share nine times in ten, but another choice of orbitals often changes a share by 10 to 60% of itself, and typically moves a centre by 0.1 eV, or by 0.3 for an early metal's d and 0.7 for a metal's p."}, "notes": ["Our DFT code projects the states on free atoms' orbitals, made orthogonal by Löwdin's method, and our own script averages over energy, so counts and shares are approximate.", "A shell's centre is the mean energy of the middle 80% of its filled states, over all its element's atoms, and its marks are the means around their 10% and 90% points. Its count includes its share of the bonds, so a formally empty shell has one too.", "What a shell has below the lowest energy that is counted, as in the 2s bands of N, O and F, is left out, so its count can be short.", "Energies are from the valence-band top, and states are counted down to −12 eV, or −17 for As 4s. A shell may have gaps between its marks, so its centre is a mean and needn't be a level. Weight in a distant band can pull a mark far out, and the centre too.", "The shares of the highest filled and the lowest empty state are means over any states that are degenerate with them. Those within 0.3 eV can differ, since a flatter band nearby can outweigh that state.", "The rest of the states lies in shells that aren't named, such as most elements' outer s, or in no orbital, as between the atoms. Most metals' empty p shells aren't projected on, so their neighbours' counts and shares take in part of that weight.", "The d shell of Y is wide enough to take in part of the neighbours' states, so its weight in the filled states can be too high.", "These states are calculated without spin–orbit coupling, which would split Se 4p."], "caution": "The crystal's structure or ground state is in some doubt; see the notes after the results.", "values": {"filled_shells": {"Y 4d": {"electrons_per_atom": 1.3, "centre_eV": -3.87, "lower_mark_eV": -5.2, "upper_mark_eV": -1.9}, "As 4s": {"electrons_per_atom": 1.9, "centre_eV": -10.81, "lower_mark_eV": -14.6, "upper_mark_eV": -3.6}, "As 4p": {"electrons_per_atom": 2.4, "centre_eV": -3.94, "lower_mark_eV": -5.6, "upper_mark_eV": -1.8}, "O 2p": {"electrons_per_atom": 4.9, "centre_eV": -3.59, "lower_mark_eV": -4.9, "upper_mark_eV": -2.2}, "Se 4p": {"electrons_per_atom": 4.4, "centre_eV": -2.66, "lower_mark_eV": -5.5, "upper_mark_eV": -1.0}}, "shares_within_0.3_eV_of_the_valence_band_top_percent": {"Se 4p": 64, "As 4s": 18, "As 4p": 13, "Y 4d": 1, "O 2p": 1, "the rest": 4}, "shares_within_0.3_eV_of_the_conduction_band_bottom_percent": {"As 4p": 62, "Se 4p": 24, "Y 4d": 3, "As 4s": 1, "O 2p": 1, "the rest": 8}, "shares_of_the_highest_filled_state_percent": {"Se 4p": 69, "As 4s": 24, "As 4p": 4, "the rest": 2}, "shares_of_the_lowest_empty_state_percent": {"As 4p": 61, "Se 4p": 30, "Y 4d": 7, "O 2p": 1, "the rest": 2}}, "structure": {"origin_choice": 2, "cell": {"a": 3.821, "c": 13.956}, "sites": [["Y", "2c", 0.25, 0.25, 0.0819], ["As", "2c", 0.25, 0.25, 0.6376], ["O", "2a", 0.75, 0.25, 0], ["Se", "2c", 0.25, 0.25, 0.3936], ["Se", "2c", 0.25, 0.25, 0.8069]], "relaxed_in": "r²SCAN+rVV10", "starting_structure": "a guess, made by putting other elements into a structure that a learned potential had relaxed, and scaling its cell"}, "ground_state": {"method": "r²SCAN+rVV10", "program": "our DFT code", "energy_above_hull_meV_per_atom": 40, "magnetic_order": "none"}, "notes_on_the_results": {"notes": ["The remaining notes are on the crystal's structure and ground state.", "In r²SCAN+rVV10, a gap as narrow as this crystal's is often half the real one, or less."]}, "run_times": {"this_property": ["Our DFT code, r²SCAN+rVV10 single point with density of states (10 atoms, 192 k-points, 900-point k-mesh for the density of states): 15 s on 16 vCPUs (AMD EPYC)."]}}